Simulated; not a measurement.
{"material": "Pmmn Cu₃Al(100) on Pnma GdAlO₃(110)", "family": "metals on semiconductors and insulators", "design": {"substrate": "GdAlO3", "film": "Cu3Al", "fit": 1}, "method": "One abrupt interface between two stoichiometric slabs in vacuum, at 0 K, with the film strained to the substrate. Indices are on the axes of each space group's standard setting. Each crystal was relaxed beforehand in r²SCAN+rVV10 in VASP. The learned potential PET-MAD ranked its faces and endings, and with D3 chose the arrangement, and but for magnetic metals and some other magnets set the film's thinning and inner displacements and each slab's far face, which DFT holds as they are. r²SCAN+rVV10 in our DFT code (PAW, 480 eV, dipole correction) relaxed up to 6 Å on each side of the interface, and the same atoms of each slab alone, for up to three pairs of endings. The values are those of the pair with the highest work of separation less the cost of its two cuts, which is the potential's less what the bare slabs gain in DFT. Band edges are those of the unstrained bulk crystals in HSE06, plus any spin–orbit shift from r²SCAN in VASP, lined up by the atoms' potentials in each slab's middle, and followed to the interface along any field there.", "check_against_measurements": {"summary": "The barriers were compared with published measurements on 249 pairs, whatever face was measured and with a pair's two barriers related by its measured gap, and were 0.45 eV off for electrons and 0.53 for holes (root mean square), with the largest misses on wide gaps. Their differences between two substrates under one metal beat predicting none, though for electrons only narrowly without the gaps of over 5 eV, but those between two metals on one substrate didn't: they were 0.44 eV off against 0.38, though 70% of those measured at 0.2 eV or more had the right sign. The works were compared with those of 62 pairs, mostly from liquid drops on ceramics or glass and then raised by 28% (the median by which the solid metals' calculated surface energies exceed their liquids' measured surface tensions), and were 0.76 J/m² too high on average, most of all on nitrides, SiC and diamond, and their differences were worse than predicting none (1.04 against 0.54 J/m²). The dipole is unchecked. Where two metals' barriers were calculated to differ by 0.65 eV or more, the measured difference was typically a third of that, so a ranking of metals is the calculation's, and may not hold in real contacts. The 25 electron barriers that were calculated at 0.6 eV or less, with 1.5 eV or more for holes, were 0.5 eV too low on average. About a fifth of the library was added after this comparison: most of its magnets, ordered alloys and semimetals, every crystal of over 24 atoms, and those with Pr, Nd or a noble gas. Eleven electron barriers with those metals, seven of them Cr's, were then 0.77 eV off, or 0.43 without Cr on BN, which was 2.2 eV too low. Three more were stopped unfinished.", "properties": {"electron barrier": {"bar": "missed, with an error in a change of substrate of 0.63 eV, against a bar of 0.40 and 1.31 for predicting no change", "least_change_taken_as_resolved": "0.65 eV"}, "hole barrier": {"bar": "missed, with an error in a change of substrate of 0.80 eV, against a bar of 0.40 and 1.71 for predicting no change", "least_change_taken_as_resolved": "0.8 eV"}}, "failed": {"a barrier's change between two metals on one substrate": "an error of 0.44 eV, against a bar of 0.40 and 0.38 for predicting no change", "work of separation": "an error in a change of 1.04 J/m², against a bar of 0.45 and 0.54 for predicting no change"}}, "known_limit": "Against measurements of liquid metals on crystals with a gap, this method's works of separation did worse than predicting no change. They are those of ideal, clean faces, and can be many times the measured ones, above all on diamond, SiC and nitrides. Where our DFT code holds a lanthanide's 4f shell in the core, it uses pslibrary's PAW files with an added f projector. That projector was set by agreement with VASP, so a repeat in VASP isn't wholly independent.", "warnings": ["The 4f electrons of Gd are held in the core, as for a trivalent atom, by pslibrary's PAW files with an added f projector that was set by agreement with VASP.", "Nothing tests how far the two crystals would react in time, or whether this interface could be grown. Other faces, endings or oxygen contents can give very different values."], "caution": "Some of these results are doubtful; see the notes after them.", "substrate": {"formula": "GdAlO3", "space_group": "Pnma", "lattice_lengths_A": [5.278, 7.403, 5.214], "face": "(110)", "cells_in_the_ending": 1, "outer_planes_before_relaxing": "GdO₂, O at 0.4 Å, Al₂ at 1.1 Å, GdO₂ at 2.0 Å (the cut goes through a plane of Gd₂O₅, and leaves it partly filled, with GdO₂)", "on_the_relaxed_bare_face": "each element's outermost atom lies at a depth of 0.0 Å for O, 0.1 Å for Gd and 1.0 Å for Al", "hse06_gap_eV": 6.84, "r2scan_rvv10_gap_without_spin_orbit_coupling_eV": 5.81, "spin_orbit_coupling_included": true, "bare_ionisation_energy_eV": 7.55, "bare_electron_affinity_eV": 0.71}, "film": {"formula": "Cu3Al", "space_group": "Pmmn", "lattice_lengths_A": [4.175, 5.096, 4.498], "face": "(100)", "cells_in_the_ending": 1, "outer_planes_before_relaxing": "Cu₃Al, Cu₃Al at 2.1 Å", "on_the_relaxed_bare_face": "each element's outermost atom lies at a depth of 0.0 Å for Al and 0.1 Å for Cu", "note": "The lattice lengths are the unstrained crystal's, and the bare levels the strained film's.", "bare_work_function_eV": 4.92}, "fit": "2 cells of Cu₃Al(100) on 1 of GdAlO₃(110), with [010] along [001], in 47.4 Å² and 138 atoms; the film is strained by +2.3% and +1.1% in the plane and −0.7% along its normal", "values": {"electron_barrier_eV": 2.68, "hole_barrier_eV": 4.16, "work_of_separation_J_per_m2": 1.31, "shortest_distance_across_A": 1.83, "interface_dipole_eV": 1.52}, "standard_errors": {}, "definitions": {"electron_barrier_eV": "The substrate's conduction edge less the Fermi level.", "hole_barrier_eV": "The Fermi level less the substrate's valence edge.", "work_of_separation_J_per_m2": "The energy to part the interface into two relaxed slabs, with the film still strained.", "shortest_distance_across_A": "The shortest distance between an atom of the substrate and one of the film.", "interface_dipole_eV": "How far joining raises the film's levels against the substrate's, from where a common vacuum level puts them."}, "search": ["the learned potential PET-MAD, with D3's dispersion, relaxed 64 placings of 2 pairs of endings, and has a work of separation of 1.49 J/m² for this one", "GdAlO₃ ends, before relaxing and in one cell of its face, in GdO₂, O at 0.4 Å, Al₂ at 1.1 Å, GdO₂ at 2.0 Å (the cut goes through a plane of Gd₂O₅, and leaves it partly filled, with GdO₂)", "Cu₃Al ends, before relaxing and in one cell of its face, in Cu₃Al, Cu₃Al at 2.1 Å", "the potential has no spin, and was given Y in place of Gd"], "other_endings": ["in the same DFT with GdAlO₃ ending in GdO₂, O at 0.5 Å, Al₂ at 1.2 Å, GdO₂ at 2.1 Å (the cut goes through a plane of Gd₂O₄, and leaves it partly filled, with GdO₂), which ranks 0.19 J/m² behind: electron barrier 1.80 eV, hole barrier 5.04 eV, dipole +2.54 eV and work of separation 1.16 J/m², with a bare ionisation energy of 7.42 eV for GdAlO₃ and Al–O nearest across (its joined cell's furthest atom, of O, moved 1.70 Å; less sure, for a rearranged joined cell)"], "bonding": "shortest distance across 1.83 Å (Al–O, the film's atom first); contacts within 1.17 times their covalent radii and 0.7 Å of both atoms' shortest: Al–O 4.2 per nm² at 1.83 Å, Cu–O 2.1 per nm² at 2.01 Å, Cu–Gd 4.2 per nm² at 2.58–3.79 Å", "structure": {"cell_A": [[5.214, 0.0, 0.0], [0.0, 9.092, 0.0], [0.0, 0.0, 44.8]], "symbols": "O O Gd O Al Al O Gd O O O O Gd O Al Al O Gd O O O O Gd O Al Al O Gd O O O O Gd O Al Al O Gd O O O O Gd O Al Al O Gd O O O O Gd O Al Al O Gd O O O O Gd O Al Al O Gd O O O O Gd O Al Al O Gd O O O O Gd O Al Al O Gd O O Cu Cu Cu Al Cu Cu Cu Al Cu Cu Cu Al Cu Cu Cu Al Cu Cu Cu Al Cu Cu Cu Al Cu Cu Cu Al Cu Cu Cu Al Cu Cu Cu Al Cu Cu Cu Al Cu Cu Cu Al Cu Cu Cu Al", "substrate_atoms": 90, "positions_from_the_learned_potential_A": [[2.15, 6.43, 6.72], [4.35, 8.2, 6.95], [0.06, 6.23, 6.94], [4.23, 4.19, 6.96], [0.04, 3.31, 8.03], [2.82, 7.65, 7.81], [1.37, 2.19, 8.29], [5.2, 0.27, 8.62], [0.62, 4.81, 8.8], [3.77, 6.53, 8.9], [1.12, 7.44, 8.89], [2.98, 0.07, 8.93], [2.8, 4.57, 8.83], [4.08, 2.55, 9.14], [2.53, 1.66, 9.82], [0.06, 6.21, 9.96], [1.05, 0.78, 10.62], [2.54, 7.87, 10.81], [2.14, 3.25, 10.78], [4.17, 5.0, 10.95], [1.52, 5.87, 11.06], [4.77, 7.63, 11.09], [5.14, 2.98, 11.22], [3.67, 1.04, 11.32], [5.19, 0.1, 12.05], [2.61, 4.67, 12.0], [1.49, 8.29, 12.79], [0.05, 6.28, 12.94], [0.4, 1.66, 13.05], [3.73, 3.53, 13.1], [1.12, 4.24, 13.14], [3.0, 6.11, 13.18], [2.66, 1.48, 13.29], [4.1, 8.56, 13.44], [2.61, 7.66, 14.19], [0.0, 3.11, 14.19], [1.12, 6.76, 14.94], [2.56, 4.75, 15.09], [2.21, 0.12, 15.2], [4.1, 1.99, 15.25], [1.49, 2.7, 15.29], [4.82, 4.57, 15.33], [5.16, 9.04, 15.44], [3.73, 7.03, 15.59], [0.0, 6.13, 16.34], [2.61, 1.58, 16.34], [1.49, 5.23, 17.09], [0.05, 3.21, 17.24], [0.4, 7.68, 17.35], [3.73, 0.46, 17.39], [1.12, 1.17, 17.43], [3.0, 3.04, 17.48], [2.66, 7.51, 17.59], [4.1, 5.5, 17.74], [2.61, 4.6, 18.49], [0.0, 0.05, 18.49], [1.12, 3.7, 19.23], [2.56, 1.68, 19.39], [2.21, 6.15, 19.5], [4.1, 8.02, 19.54], [1.49, 8.73, 19.58], [4.82, 1.51, 19.63], [5.16, 5.98, 19.74], [3.73, 3.96, 19.89], [0.02, 3.07, 20.63], [2.6, 7.6, 20.65], [1.55, 2.14, 21.37], [0.06, 0.2, 21.5], [0.43, 4.65, 21.56], [3.67, 6.42, 21.7], [1.04, 7.27, 21.72], [3.03, 9.04, 21.85], [2.66, 4.39, 21.82], [4.18, 2.41, 22.07], [2.67, 1.52, 22.85], [5.19, 6.06, 22.7], [1.11, 0.66, 23.6], [2.5, 7.73, 23.73], [2.22, 3.11, 23.73], [4.17, 4.79, 23.83], [1.5, 5.71, 23.72], [4.69, 7.49, 23.94], [0.01, 2.78, 24.12], [3.8, 0.9, 24.25], [5.17, 9.03, 24.89], [2.51, 4.61, 24.76], [1.26, 8.03, 25.64], [5.2, 6.04, 25.64], [1.07, 4.07, 25.77], [3.03, 5.94, 25.8], [1.36, 0.69, 37.99], [2.67, 2.96, 37.99], [0.05, 2.96, 37.99], [3.97, 0.68, 38.08], [3.98, 3.73, 35.94], [2.68, 1.45, 35.95], [0.05, 1.45, 35.94], [1.37, 3.72, 35.96], [1.37, 0.69, 33.9], [2.67, 2.95, 33.9], [0.06, 2.96, 33.89], [3.97, 0.69, 33.9], [3.97, 3.7, 31.84], [2.66, 1.45, 31.84], [0.06, 1.44, 31.82], [1.36, 3.7, 31.86], [1.35, 0.7, 29.69], [2.66, 2.92, 29.77], [0.09, 2.94, 29.74], [3.96, 0.74, 29.78], [3.94, 3.65, 27.79], [2.7, 1.46, 27.65], [0.04, 1.43, 27.51], [1.32, 3.65, 27.54], [1.36, 5.23, 37.99], [2.67, 7.51, 37.99], [0.05, 7.5, 37.99], [3.97, 5.23, 38.08], [3.98, 8.27, 35.94], [2.68, 6.0, 35.95], [0.05, 5.99, 35.94], [1.37, 8.26, 35.96], [1.37, 5.23, 33.9], [2.67, 7.5, 33.9], [0.06, 7.5, 33.89], [3.97, 5.24, 33.9], [3.94, 8.28, 31.86], [2.68, 6.02, 31.86], [0.09, 6.01, 31.82], [1.39, 8.28, 31.85], [1.49, 5.12, 29.83], [2.62, 7.5, 29.71], [0.03, 7.68, 29.9], [3.96, 5.21, 29.85], [4.05, 8.35, 27.75], [2.8, 6.0, 27.76], [0.21, 6.14, 28.2], [1.44, 8.34, 27.44]], "relaxed_positions_A": [[2.15, 6.43, 6.72], [4.35, 8.2, 6.95], [0.06, 6.23, 6.94], [4.23, 4.19, 6.96], [0.04, 3.31, 8.03], [2.82, 7.65, 7.81], [1.37, 2.19, 8.29], [5.2, 0.27, 8.62], [0.62, 4.81, 8.8], [3.77, 6.53, 8.9], [1.12, 7.44, 8.89], [2.98, 0.07, 8.93], [2.8, 4.57, 8.83], [4.08, 2.55, 9.14], [2.53, 1.66, 9.82], [0.06, 6.21, 9.96], [1.05, 0.78, 10.62], [2.54, 7.87, 10.81], [2.14, 3.25, 10.78], [4.17, 5.0, 10.95], [1.52, 5.87, 11.06], [4.77, 7.63, 11.09], [5.14, 2.98, 11.22], [3.67, 1.04, 11.32], [5.19, 0.1, 12.05], [2.61, 4.67, 12.0], [1.49, 8.29, 12.79], [0.05, 6.28, 12.94], [0.4, 1.66, 13.05], [3.73, 3.53, 13.1], [1.12, 4.24, 13.14], [3.0, 6.11, 13.18], [2.66, 1.48, 13.29], [4.1, 8.56, 13.44], [2.61, 7.66, 14.19], [0.0, 3.11, 14.19], [1.12, 6.76, 14.94], [2.56, 4.75, 15.09], [2.21, 0.12, 15.2], [4.1, 1.99, 15.25], [1.49, 2.7, 15.29], [4.82, 4.57, 15.33], [5.16, 9.04, 15.44], [3.73, 7.03, 15.59], [0.0, 6.13, 16.34], [2.61, 1.58, 16.34], [1.49, 5.23, 17.09], [0.05, 3.21, 17.24], [0.4, 7.68, 17.35], [3.73, 0.46, 17.39], [1.12, 1.17, 17.43], [3.0, 3.04, 17.48], [2.66, 7.51, 17.59], [4.1, 5.5, 17.74], [2.61, 4.6, 18.49], [0.0, 0.05, 18.49], [1.12, 3.7, 19.23], [2.56, 1.68, 19.39], [2.21, 6.15, 19.5], [4.1, 8.02, 19.54], [1.49, 8.73, 19.58], [4.82, 1.51, 19.63], [5.16, 5.98, 19.74], [3.73, 3.96, 19.89], [0.01, 3.06, 20.64], [2.6, 7.61, 20.66], [1.51, 2.16, 21.4], [0.05, 0.18, 21.54], [0.39, 4.63, 21.6], [3.69, 6.46, 21.71], [1.07, 7.23, 21.72], [3.0, 9.05, 21.83], [2.65, 4.4, 21.85], [4.14, 2.41, 22.06], [2.66, 1.52, 22.86], [5.19, 6.06, 22.72], [1.14, 0.66, 23.62], [2.51, 7.71, 23.79], [2.25, 3.1, 23.77], [4.14, 4.82, 23.85], [1.47, 5.67, 23.74], [4.75, 7.51, 23.92], [0.0, 2.82, 24.12], [3.82, 0.89, 24.22], [5.19, 9.04, 24.86], [2.51, 4.62, 24.8], [1.23, 8.09, 25.72], [5.21, 6.06, 25.7], [1.1, 4.06, 25.83], [2.99, 6.03, 25.79], [1.35, 0.74, 38.07], [2.66, 3.01, 38.07], [0.04, 3.01, 38.07], [3.96, 0.73, 38.16], [3.97, 3.78, 36.02], [2.67, 1.5, 36.03], [0.04, 1.5, 36.02], [1.36, 3.77, 36.04], [1.36, 0.74, 33.98], [2.66, 3.0, 33.98], [0.05, 3.01, 33.97], [3.96, 0.74, 33.97], [3.96, 3.71, 31.9], [2.64, 1.48, 31.91], [0.05, 1.47, 31.9], [1.35, 3.73, 31.94], [1.34, 0.74, 29.77], [2.63, 2.94, 29.84], [0.08, 2.97, 29.82], [3.93, 0.78, 29.86], [3.95, 3.7, 27.88], [2.73, 1.5, 27.72], [0.04, 1.46, 27.65], [1.34, 3.68, 27.6], [1.35, 5.28, 38.07], [2.66, 7.56, 38.07], [0.04, 7.55, 38.07], [3.96, 5.28, 38.16], [3.97, 8.32, 36.02], [2.67, 6.05, 36.03], [0.04, 6.04, 36.02], [1.36, 8.31, 36.04], [1.36, 5.28, 33.98], [2.66, 7.55, 33.98], [0.05, 7.55, 33.97], [3.96, 5.29, 33.97], [3.92, 8.3, 31.93], [2.68, 6.04, 31.93], [0.08, 6.04, 31.88], [1.37, 8.31, 31.92], [1.47, 5.15, 29.91], [2.57, 7.52, 29.77], [-0.0, 7.72, 29.97], [3.95, 5.25, 29.92], [4.04, 8.38, 27.84], [2.82, 6.03, 27.79], [0.24, 6.18, 28.27], [1.44, 8.41, 27.51]], "largest_force_eV_per_A": 0.062}, "notes_on_the_results": {"warnings": ["GdAlO₃'s bare levels, and so the dipole, are those of its partly filled plane, and may be far from a real surface's. So may the line-up, where the crystals hardly bond."]}, "run_times": ["structure search with the learned potential PET-MAD and D3 (138 atoms): 496 s on 16 vCPUs (AMD EPYC).", "r²SCAN+rVV10 potentials and edges of a bulk crystal in our DFT code (20 atoms): 5 s on 16 vCPUs (AMD EPYC).", "HSE06 band edges of a bulk crystal in our DFT code (20 atoms): 28 s on 16 vCPUs (AMD EPYC).", "r²SCAN+rVV10 relaxation of a slab in our DFT code, 4 runs (90 to 138 atoms): 265 to 3,129 s each on 16 vCPUs (AMD EPYC).", "r²SCAN+rVV10 single point of a slab in our DFT code, 4 runs (90 to 138 atoms): 197 to 2,392 s each on 16 vCPUs (AMD EPYC, Intel Xeon).", "r²SCAN+rVV10 relaxation of a slab in our DFT code (48 atoms): 55 s on 16 vCPUs (Intel Xeon).", "r²SCAN+rVV10 single point of a slab in our DFT code (48 atoms): 114 s on 16 vCPUs (Intel Xeon)."]}